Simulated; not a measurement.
{"film": "amorphous Ga–Zn oxide (Ga:Zn = 1:1)", "defect": "an added O₂ molecule", "series": "O₂ molecules in amorphous Ga–Zn oxide (Ga:Zn = 1:1), from site to site", "method": "Plane-wave PAW DFT in our DFT code, at the one k-point (¼, ¼, ¼) and at the film's own fixed lattice. r²SCAN found the structures, with the middle of a smooth cutoff at 330 eV in the searches and then at 540 eV. HSE06, DD-PBE0 and HISS are single points at those structures, at 510 eV. DD-PBE0 has 1/ε∞ = 0.306 of exact exchange, by the film's calculated ε∞, and HISS is a double range-separated hybrid. An even number of electrons was relaxed without spin, and then tested for a lower magnetic state in r²SCAN, but not in the hybrids. \"HSE06, relaxed\" is no single point, but has each structure converged again in HSE06. At each charge DFT relaxed starting structures about the site. Where a first round of those gave a form of the wanted sort, with an even number of electrons, a learned potential proposed more. The lowest form of that sort was taken, which needn't be the lowest in the cell. Where hops were searched, it then settled, step by step, into any lower minimum that it reaches with its charge kept, either over less than 0.2 eV or, if that minimum is no hop away, by a way no higher than its lowest hop. The film wasn't annealed about it. The two added O stay bonded: as a molecule at 0, a superoxide at −1 and a peroxide at −2. Unlike other even forms, the molecule was relaxed with spin, as a triplet, and has to keep at least 1.4 of its spin of 2 on its own atoms. Two separate added O may lie lower, and so may the charge −4, as two oxide ions. The first starts lay within about 3.5 Å of the chosen O, and were followed wherever they relaxed to. No dispersion correction was added, which would lower a molecule's energy in the film. Its turning and rattling are treated as harmonic vibrations, which is crude in a wide void. A hop moves the defect by over 1.5 Å, or changes which anions are bonded to each other. It keeps its charge all the way, and in r²SCAN has a barrier back of at least 0.15 eV. Ways on which the charge leaves for a band weren't aimed at, and don't count. A hop may only cross the void that it's in, and leaving that can take several times as much, so the lowest doesn't show how mobile it is. It starts beside its cell's widest void, so the barriers to leaving that are probably higher than those between narrower places. Only the triplet's moves to other voids were aimed at, and at most sites only to those in which the molecule has at least 1.6 of its spin. That shuts out narrow voids, and any where it shares its spin with the film's O. A way counts if it keeps 1.4 at every minimum, though it may have less at a saddle. Splitting, or bonding to the film's O as a singlet, may be easier. A hop's barrier is r²SCAN's highest saddle over the start, with no zero-point energy or correction for images. Where it has several, those within 0.1 eV of that one were tested too, and some lower ones, as where its prefactor is large. Its rate adds the waiting time over any of them that lengthens the wait by a quarter or more in some method. An untested one may still be the slowest. A rate is along that one way, and counts no time in any minimum but the start. A hop's end may fall further. A single hop may be undone, so these aren't the activation energies of diffusion. Climbing-image nudged elastic bands (NEBs) ran towards the likeliest neighbouring minima. A saddle was sought at each hump, and any that converged was relaxed down both sides, until saddles, or NEBs with no hump, joined the two ends, or a few rounds had run. The lowest hops found are given, with each sort of end in turn. Rates are from harmonic transition-state theory with quantum modes and no thermal expansion, times Skodje and Truhlar's tunnelling factor for a parabolic barrier. A prefactor is one saddle's rate divided by exp(−barrier/kT), so it includes the zero-point energy, which the barrier leaves out. Every method's rate has r²SCAN's prefactor, in which any other mode within 15 cm⁻¹ of zero counts as 15. The modes are the whole cell's, at the lower cutoff. Structures and charges are r²SCAN's. A way that was still unjoined after a few rounds of NEBs was dropped, unless those put it under every joined hop, in which case more were run. In, Ga and Zn count as bonded to O, F or N within 2.65, 2.35 and 2.5 Å, and to Cl within 0.35 more. Two anions are bonded within 2.1 Å, or 2.3 with Cl. A metal's count of O leaves out an added O₂. Its bond to O is broken or made if it passes that length by 0.15 Å on both sides.", "film's_making": "The film is modelled by 8 cubic, periodic and stoichiometric cells of 162 atoms, with no surface and no hydrogen of their own. A learned potential cooled each from a melt, at 10 K/ps from 1,900 to 700 K, at no pressure. r²SCAN relaxed the cells to zero pressure, though a cube keeps a shear stress of about 1 GPa, and aged them: it put a vacancy (neutral, and +2) or a proton at each O, or a hydride beside each metal atom, relaxed, undid that and relaxed again, and kept any form that was over 0.04 eV lower with no O–O or metal–metal bond. A wider search can still find lower ones. A sputtered or ALD film isn't made so, and its structure may differ.", "known_errors": "At 14 sites of seven such defects in two compositions, r²SCAN's search was repeated with about twice the starts and paths. Two, of F and Cl in an O's place, found lower starts and hadn't ended. Of the others' 14 lowest barriers, eight stayed within 0.05 eV, and six fell, by 3 to 23%, so a lower hop is often missed. Converged again in cells four times as large, in r²SCAN at the lower cutoff, 13 barriers moved by 0.06 eV (root mean square; 4% of their mean), and one of them by about 20%. Another, which moves 26 atoms, didn't converge there. At the same structures, 94 r²SCAN barriers, none of them O₂'s, differed in VASP by 0.05 eV (root mean square; 4% of their mean), and the oxide ion's by 9%. Against the RPA at the same structures, 131 barriers of F, Cl, N₂ and the oxide ion differed by 8% in r²SCAN, 4% in HSE06, 5% in DD-PBE0 and 14% in HISS (root mean squares, over their mean of 1.3 eV). These defects' prefactors weren't tested, and nor was the harmonic approximation.", "lab_check": "We know of no measured barrier or rate that is surely this defect's, so these values are unchecked.", "cell": {"atoms": "Ga36 Zn36 O90", "side_Å": 12.66, "film's_density_g/cm³": 5.17}, "site": "cell 6, site 73, an O that was chosen beside its cell's widest void", "charges": [{"charge": "0", "start": {"it_is": "a triplet O₂ molecule", "bonds": ["O–O at 1.212 Å"], "its_anions": [{"atom": "O", "its_metals_(and_how_many_O_each_has)": "none", "Bader_charge_e": -0.06, "spin": 0.91}, {"atom": "O", "its_metals_(and_how_many_O_each_has)": "Zn at 2.39 Å (4 O)", "Bader_charge_e": -0.08, "spin": 0.89}]}, "other_charges'_lowest_forms,_with_electrons_at_the_conduction_edge": {"−1": {"away_Å": 3.9, "over_this_start,_with_that_move_but_no_barrier_eV": {"r²SCAN": -0.75, "HSE06": -0.98, "DD-PBE0": -1.47, "HISS": -1.36, "HSE06, relaxed": -1.0}}, "−2": {"away_Å": 4.3, "over_this_start,_with_that_move_but_no_barrier_eV": {"r²SCAN": -1.66, "HSE06": -2.19, "DD-PBE0": -3.22, "HISS": -2.97, "HSE06, relaxed": -2.21}}}, "search": "12 relaxations at neighbouring places, 10 NEBs and 8 saddles, some of which may be the same", "hops": [{"hop": "O₂ moves to another place", "its_move_Å": 4.04, "saddles_on_the_way": 1, "film's_change": {"furthest_move": "O by 4.33 Å", "move_over_0.5_Å": "3 O and 1 Zn", "bonds_broken": "1 Zn–O", "bonds_made": "1 Zn–O"}, "saddle": {"its_unstable_mode_moves_most": "O", "bonds": ["O–O at 1.230 Å"], "its_anions": [{"atom": "O", "its_metals_(and_how_many_O_each_has)": "none", "Bader_charge_e": -0.1, "spin": 0.86}, {"atom": "O", "its_metals_(and_how_many_O_each_has)": "none", "Bader_charge_e": -0.09, "spin": 0.89}], "atoms_within_3.5_Å_of_the_moving_O_xyz": "O 0.00 0.00 0.00; O 0.81 0.37 0.85; O -1.97 -0.94 1.26; Ga -1.19 0.45 2.20; O 0.98 1.90 -1.38; O 0.04 -1.87 -1.76; Ga 2.25 0.50 -1.32; O -0.82 2.14 1.34; O 2.47 -0.96 -0.17; Ga 1.31 -2.39 -0.50; Ga -0.27 2.89 -0.28; O 0.19 -0.13 3.28; Ga 0.25 -0.70 -3.22; O 0.51 -3.19 0.91; Zn -1.27 -2.80 1.58; O -0.98 0.62 -3.29; Zn -1.64 -2.66 -1.54", "imaginary_wavenumber_cm⁻¹": 116}, "end": {"it_is": "a triplet O₂ molecule", "bonds": ["O–O at 1.216 Å"], "its_anions": [{"atom": "O", "its_metals_(and_how_many_O_each_has)": "none", "Bader_charge_e": -0.12, "spin": 0.84}, {"atom": "O", "its_metals_(and_how_many_O_each_has)": "none", "Bader_charge_e": -0.08, "spin": 0.89}]}, "end_over_the_start_eV": {"r²SCAN": 0.19, "HSE06": 0.24, "DD-PBE0": 0.26, "HISS": 0.25, "HSE06, relaxed": 0.24}, "barrier_eV": {"r²SCAN": 1.12, "HSE06": 1.19, "DD-PBE0": 1.23, "HISS": 1.28, "HSE06, relaxed": 1.19}, "barrier's_range_across_methods": {"eV": 0.16, "percent_of_their_mean": 13}, "zero-point_change_eV": 0.0, "rates": {"100 °C": {"prefactor_THz": 0.6, "log10_of_the_rate_per_second": {"r²SCAN": -3.4, "HSE06": -4.3, "DD-PBE0": -4.9, "HISS": -5.5, "HSE06, relaxed": -4.3}, "range_in_decades": 2.1}, "250 °C": {"prefactor_THz": 0.56, "log10_of_the_rate_per_second": {"r²SCAN": 0.9, "HSE06": 0.3, "DD-PBE0": -0.1, "HISS": -0.6, "HSE06, relaxed": 0.3}, "range_in_decades": 1.5}, "400 °C": {"prefactor_THz": 0.54, "log10_of_the_rate_per_second": {"r²SCAN": 3.3, "HSE06": 2.8, "DD-PBE0": 2.5, "HISS": 2.1, "HSE06, relaxed": 2.8}, "range_in_decades": 1.2}}}], "barriers_of_the_other_hops_that_were_found,_in_r²SCAN_at_the_lower_cutoff_eV": [1.56, 2.27], "notes": ["In r²SCAN, HSE06, DD-PBE0, HISS and relaxed HSE06, another charge's lowest form lies under the top of every hop that was found, so it may sooner change its charge in a film that has free electrons. Doing so in place may take more."]}], "note_on_the_runs": "A run of rough relaxations has up to four, with the time of all and the steps of the longest.", "run_times": ["rough r²SCAN relaxations of a search, in our DFT code, 3 runs (164 atoms): 742 to 1,119 s each on 8 vCPUs (AMD EPYC 9755, Intel Xeon).", "rough r²SCAN bands, with their saddles and descents, in our DFT code, 10 runs (164 atoms): 206 to 3,968 s each on 8 vCPUs (AMD EPYC, AMD EPYC 9755, Intel Xeon).", "r²SCAN saddle search and single point, in our DFT code (164 atoms): 825 s on 16 vCPUs (AMD EPYC 9755).", "single points in HSE06, DD-PBE0, HISS, with the search for lower states, in our DFT code, 2 runs (164 atoms): 224 to 276 s each on one H100.", "HSE06 saddle search and single point, in our DFT code (164 atoms): 89 s on one H100.", "r²SCAN relaxation and single point, in our DFT code (164 atoms): 532 s on 16 vCPUs (AMD EPYC 9755).", "HSE06 relaxation and single point, in our DFT code (164 atoms): 86 s on one H100.", "the whole cell's rough r²SCAN force constants, by finite differences, in our DFT code, 2 runs (164 atoms): 268 to 301 s each on one H100."]}